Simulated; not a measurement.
{"property": "energy of a planar fault in a random alloy", "host": "Ru", "host_structure": "hcp", "alloy": "Ru(1−x)Ir(x) at x = 0.167", "fault": "midpoint of the slip by 1/3[1 -1 0 0] on (0 0 0 1)", "series": ["The midpoint of the slip by 1/3[1 -1 0 0] on (0 0 0 1) in hcp Ru(1−x)Ir(x)"], "definition": "The energy is the excess over the same cell before it slips, for each unit of area. The midpoint lies at or near the top of the slip's barrier. It's the mean over six planes, each slipped in turn, with no atoms changing places, and so with no segregation. The alloy is taken as random, in the host's structure, and needn't be stable so.", "method": "r²SCAN, with plane waves and PAW, in a leaning periodic cell of 72 atoms with no vacuum, and one fault in its 13 Å. The cell is a special quasirandom one of our own making, with as many guests in each plane, annealed so that their pairs, and the changes in those on slipping, are near a random alloy's. Its volume and c/a and atoms were relaxed. After each slip the atoms and the cell's height relaxed again, with each atomic plane's centre held sideways. The plane waves faded out smoothly about a cutoff of 570 eV, with Gaussian smearing of 0.2 eV, and energies are taken to zero width. It was relaxed on 3×3×2 k-points, and its energy is on 6×6×4. The DFT code's search for lower electronic states ran on each final structure, on the coarser mesh, and included magnetic ones. PBEsol and RPBE repeated every slip as single points on r²SCAN's structures, at 360 and 360 eV. The structures were scaled by 0.996 for PBEsol and 1.011 for RPBE, which brings the pure host to that functional's own volume. There is no spin–orbit coupling, and no vibration or temperature. r²SCAN took 3 such cells, from different seeds, and the energy is their mean. The other methods took the first alone, and add r²SCAN's change from that to the mean. The details below are the first's.", "known_errors": "The energy of slip hasn't been checked against measurements. Denser k-meshes moved three metallic alloys' energies by about 2 mJ/m² or less, which is up to a third of a small one. Six pure metals in this short cell were within 3 mJ/m² of their own records, which is 16% for Ag. Dilute cells from different seeds can be alike, and then understate the error. ", "fault_energy_mJ_per_m2": {"r2SCAN": 968, "PBEsol": 995, "RPBE": 867}, "agreement": "The methods agree on the sign. They span 128, or 14% of their mean size.", "by_cell_r2SCAN_mJ_per_m2": [968, 968, 968], "by_slip_mJ_per_m2": {"r2SCAN": [975, 967, 960, 967, 972, 967], "PBEsol": [1002, 995, 987, 994, 999, 994], "RPBE": [873, 867, 860, 866, 871, 866]}, "standard_deviation_of_single_slips_r2SCAN_mJ_per_m2": 5.0, "at_the_fault_r2SCAN": {"on_the_coarser_mesh_mJ_per_m2": 915, "expansion_along_the_normal_ang": 0.11, "bonds_across_a_plane": {"Ir–Ir": {"count": 0.7, "mean_ang": 2.675}, "Ir–Ru": {"count": 6.7, "mean_ang": 2.669}, "Ru–Ru": {"count": 16.7, "mean_ang": 2.676}}}, "before_the_slip_r2SCAN": {"a_ang": 2.711, "c_ang": 4.279, "a_over_the_host's": 1.0024, "bonds_in_the_cell": {"Ir–Ir": {"count": 12.0, "mean_ang": 2.7}, "Ir–Ru": {"count": 120.0, "mean_ang": 2.686}, "Ru–Ru": {"count": 300.0, "mean_ang": 2.678}}, "mean_bader_charges_e": {"Ir": -0.35, "Ru": 0.07}, "cell_ang": [[8.132, -4.695, 0.0], [0.0, 9.39, 0.0], [0.0, 0.0, 12.836]], "atoms_ang": ["Ir 1.356 0.791 1.072", "Ru 2.707 3.133 1.062", "Ru 4.070 0.781 1.084", "Ru 5.421 3.133 1.067", "Ru 6.784 0.774 1.078", "Ir -0.001 7.820 1.071", "Ru 1.353 5.472 1.069", "Ru 2.711 -1.573 1.078", "Ru 4.059 5.476 1.054", "Ru 5.427 -1.563 1.070", "Ru 6.776 -3.906 1.061", "Ru -0.003 3.138 1.068", "Ru 2.708 1.562 3.213", "Ir 4.057 3.909 3.194", "Ru 5.425 1.551 3.202", "Ru 6.786 3.911 3.210", "Ru 0.001 6.250 3.214", "Ru 1.356 -0.787 3.223", "Ru 2.698 6.268 3.202", "Ru 4.065 -0.777 3.213", "Ir 5.430 -3.117 3.200", "Ru 6.784 -0.780 3.209", "Ru 0.003 1.569 3.219", "Ru 1.348 3.914 3.210", "Ru 1.351 0.780 5.341", "Ru 2.696 3.127 5.347", "Ru 4.066 0.773 5.335", "Ir 5.433 3.127 5.347", "Ru 6.788 0.772 5.341", "Ru 0.010 7.825 5.350", "Ru 1.345 5.477 5.349", "Ru 2.704 -1.565 5.345", "Ir 4.056 5.488 5.363", "Ru 5.427 -1.555 5.356", "Ru 6.789 -3.906 5.356", "Ru -0.005 3.133 5.348", "Ir 2.702 1.568 7.480", "Ru 4.061 3.924 7.505", "Ir 5.432 1.561 7.493", "Ru 6.784 3.920 7.495", "Ru 0.005 6.254 7.489", "Ru 1.348 -0.793 7.474", "Ru 2.704 6.258 7.487", "Ru 4.071 -0.788 7.478", "Ru 5.431 -3.125 7.497", "Ru 6.786 -0.787 7.488", "Ru -0.010 1.568 7.480", "Ru 1.348 3.918 7.487", "Ir 1.345 0.789 9.633", "Ru 2.710 3.145 9.634", "Ru 4.073 0.784 9.626", "Ru 5.424 3.145 9.629", "Ru 6.791 0.774 9.627", "Ru -0.007 7.823 9.624", "Ru 1.351 5.472 9.626", "Ir 2.708 -1.579 9.621", "Ru 4.065 5.474 9.629", "Ru 5.435 -1.573 9.619", "Ru 6.772 -3.909 9.626", "Ru -0.004 3.136 9.629", "Ru 2.710 1.579 11.768", "Ru 4.061 3.922 11.763", "Ir 5.429 1.571 11.767", "Ru 6.771 3.918 11.760", "Ru 0.006 6.248 11.759", "Ru 1.348 -0.791 11.765", "Ru 2.710 6.250 11.774", "Ir 4.071 -0.787 11.774", "Ru 5.427 -3.134 11.765", "Ru 6.789 -0.787 11.766", "Ru -0.013 1.571 11.766", "Ru 1.356 3.916 11.767"]}, "run_times": ["r²SCAN relaxation of the perfect crystal, in the DFT code (2 atoms): 19 s on 8 vCPUs (AMD EPYC).", "r²SCAN relaxation and single point of the perfect alloy, in the DFT code, 3 runs (72 atoms): 948 to 962 s each on 16 vCPUs (AMD EPYC).", "r²SCAN relaxation and single point of the alloy, slipped on one plane, in the DFT code, 18 runs (72 atoms): 782 to 1,085 s each on 16 vCPUs (AMD EPYC).", "PBEsol search for the perfect crystal's volume, in the DFT code (2 atoms): 7 s on 8 vCPUs (AMD EPYC).", "PBEsol single points on r²SCAN's structures, in the DFT code, 7 runs (72 atoms): 192 to 315 s each on 16 vCPUs (AMD EPYC).", "RPBE search for the perfect crystal's volume, in the DFT code (2 atoms): 9 s on 8 vCPUs (AMD EPYC).", "RPBE single points on r²SCAN's structures, in the DFT code, 7 runs (72 atoms): 201 to 258 s each on 16 vCPUs (AMD EPYC)."]}